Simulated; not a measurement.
{"material": "Fd-3m YIr₂(111) on P4₂/mnm MgF₂(101)", "family": "metals on semiconductors and insulators", "design": {"substrate": "MgF2", "film": "YIr2", "fit": 1}, "method": "One abrupt interface between two stoichiometric slabs in vacuum, at 0 K, with the film strained to the substrate. Indices are on the axes of each space group's standard setting. Each crystal was relaxed beforehand in r²SCAN+rVV10 in VASP. The learned potential PET-MAD ranked its faces and endings, and with D3 chose the arrangement, and but for magnetic metals and some other magnets set the film's thinning and inner displacements and each slab's far face, which DFT holds as they are. r²SCAN+rVV10 in our DFT code (PAW, 480 eV, dipole correction) relaxed up to 6 Å on each side of the interface, and the same atoms of each slab alone, for up to three pairs of endings. The values are those of the pair with the highest work of separation less the cost of its two cuts, which is the potential's. That pair's bare film is then compared, by its shape, with a table, made once beforehand, of the substrates that this library's calculations relaxed for the same cut of its face. Here the most like of them lies clearly above the lowest in a cell that tiles this one, of those with no more paired anions. So the film is also started from that lowest slab, strained to fit, and relaxed and run in the same way as the search's. It ends 0.13 J/m² lower, so the work of separation, the film's bare levels and the dipole are that film's. Band edges are those of the unstrained bulk crystals in HSE06, plus any spin–orbit shift, lined up by the atoms' potentials in each slab's middle, and followed to the interface along any field there.", "check_against_measurements": {"summary": "The barriers were compared with published measurements on 249 pairs, whatever face was measured and with a pair's two barriers related by its measured gap, and were 0.45 eV off for electrons and 0.53 for holes (root mean square), with the largest misses on wide gaps. Their differences between two substrates under one metal beat predicting none, though for electrons only narrowly without the gaps of over 5 eV, but those between two metals on one substrate didn't: they were 0.44 eV off against 0.38, though 70% of those measured at 0.2 eV or more had the right sign. The works were compared with those of 62 pairs, mostly from liquid drops on ceramics or glass and then raised by 28% (the median by which the solid metals' calculated surface energies exceed their liquids' measured surface tensions), and were 0.76 J/m² too high on average, most of all on nitrides, SiC and diamond, and their differences were worse than predicting none (1.04 against 0.54 J/m²). The dipole is unchecked. Where two metals' barriers were calculated to differ by 0.65 eV or more, the measured difference was typically a third of that, so a ranking of metals is the calculation's, and may not hold in real contacts. The 25 electron barriers that were calculated at 0.6 eV or less, with 1.5 eV or more for holes, were 0.5 eV too low on average. About a fifth of the library was added after this comparison: most of its magnets, ordered alloys and semimetals, every crystal of over 24 atoms, and those with Pr, Nd or a noble gas. Eleven electron barriers with those metals, seven of them Cr's, were then 0.77 eV off, or 0.43 without Cr on BN, which was 2.2 eV too low. Three more were stopped unfinished.", "properties": {"electron barrier": {"bar": "missed, with an error in a change of substrate of 0.63 eV, against a bar of 0.40 and 1.31 for predicting no change", "least_change_taken_as_resolved": "0.65 eV"}, "hole barrier": {"bar": "missed, with an error in a change of substrate of 0.80 eV, against a bar of 0.40 and 1.71 for predicting no change", "least_change_taken_as_resolved": "0.8 eV"}}, "failed": {"a barrier's change between two metals on one substrate": "an error of 0.44 eV, against a bar of 0.40 and 0.38 for predicting no change", "work of separation": "an error in a change of 1.04 J/m², against a bar of 0.45 and 0.54 for predicting no change"}}, "known_limit": "Against measurements of liquid metals on crystals with a gap, this method's works of separation did worse than predicting no change. They are those of ideal, clean faces, and can be many times the measured ones, above all on diamond, SiC and nitrides.", "warnings": ["Nothing tests how far the two crystals would react in time, or whether this interface could be grown. Other faces, endings or oxygen contents can give very different values."], "caution": "Some of these results are doubtful; see the notes after them.", "substrate": {"formula": "MgF2", "space_group": "P4_2/mnm", "lattice_lengths_A": [4.586, 4.586, 3.027], "face": "(101)", "cells_in_the_ending": 1, "outer_planes_before_relaxing": "F₂, Mg₂ at 0.8 Å, F₂ at 1.5 Å, F₂ at 2.5 Å", "on_the_relaxed_bare_face": "each element's outermost atom lies at a depth of 0.0 Å for F and 0.8 Å for Mg", "hse06_gap_eV": 9.63, "r2scan_rvv10_gap_without_spin_orbit_coupling_eV": 8.14, "spin_orbit_coupling_included": false, "bare_ionisation_energy_eV": 10.65, "bare_electron_affinity_eV": 1.02}, "film": {"formula": "YIr2", "space_group": "Fd-3m", "lattice_lengths_A": [7.514, 7.514, 7.514], "face": "(111)", "cells_in_the_ending": 1, "outer_planes_before_relaxing": "Ir, Y at 0.5 Å, Ir₃ at 2.2 Å", "on_the_relaxed_bare_face": "each element's outermost atom lies at a depth of 0.0 Å for Ir and 0.3 Å for Y", "note": "The lattice lengths are the unstrained crystal's, and the bare levels the strained film's.", "bare_work_function_eV": 4.0}, "fit": "2 cells of YIr₂(111) on 2 of MgF₂(101), with [10-1] along [10-1], in 50.4 Å² and 132 atoms; the film is strained by +3.4% and −0.3% in the plane and −1.0% along its normal", "values": {"electron_barrier_eV": 2.41, "hole_barrier_eV": 7.22, "work_of_separation_J_per_m2": 0.98, "shortest_distance_across_A": 2.25, "interface_dipole_eV": 0.57}, "standard_errors": {}, "definitions": {"electron_barrier_eV": "The substrate's conduction edge less the Fermi level.", "hole_barrier_eV": "The Fermi level less the substrate's valence edge.", "work_of_separation_J_per_m2": "The energy to part the interface into two relaxed slabs, with the film still strained.", "shortest_distance_across_A": "The shortest distance between an atom of the substrate and one of the film.", "interface_dipole_eV": "How far joining raises the film's levels against the substrate's, from where a common vacuum level puts them."}, "search": ["the learned potential PET-MAD, with D3's dispersion, relaxed 30 placings of 3 pairs of endings, and has a work of separation of 1.18 J/m² for this one, against its own bare slabs", "MgF₂ ends, before relaxing and in one cell of its face, in F₂, Mg₂ at 0.8 Å, F₂ at 1.5 Å, F₂ at 2.5 Å", "YIr₂ ends, before relaxing and in one cell of its face, in Ir, Y at 0.5 Å, Ir₃ at 2.2 Å"], "other_endings": ["with YIr₂ ending in Y, Ir at 0.5 Å, Y at 1.1 Å, Ir₃ at 2.7 Å, the search's own cells rank 0.04 J/m² behind in the same DFT, and that pair was taken no further", "with YIr₂ ending in Y, Ir₃ at 1.6 Å, the search's own cells rank 0.17 J/m² behind in the same DFT, and that pair was taken no further"], "bonding": "shortest distance across 2.25 Å (Y–F, the film's atom first); contacts within 1.17 times their covalent radii and 0.7 Å of both atoms' shortest: Y–F 4.0 per nm² at 2.25–2.26 Å, Ir–F 2.0 per nm² at 2.28 Å, Ir–Mg 4.0 per nm² at 2.89–2.95 Å", "structure": {"cell_A": [[0.0, 5.495, 0.0], [-9.173, 0.0, 0.0], [0.0, 0.0, 48.0]], "symbols": "F F Mg Mg F F F F Mg Mg F F F F Mg Mg F F F F Mg Mg F F F F Mg Mg F F F F Mg Mg F F F F Mg Mg F F F F Mg Mg F F F F Mg Mg F F F F Mg Mg F F F F Mg Mg F F F F Mg Mg F F F F Mg Mg F F F F Mg Mg F F F F Mg Mg F F F F Mg Mg F F Y Ir Ir Ir Y Ir Y Ir Ir Ir Y Ir Y Ir Ir Ir Y Ir Y Ir Ir Ir Y Ir Y Ir Ir Ir Y Ir Y Ir Ir Ir Y Ir", "substrate_atoms": 96, "positions_from_the_learned_potential_A": [[-3.21, 5.0, 7.43], [-3.68, 2.26, 7.43], [-4.46, 0.72, 8.22], [-2.42, 3.47, 8.22], [-1.4, 1.84, 8.88], [-0.9, 4.58, 8.89], [-3.2, 3.35, 10.01], [-3.68, 0.6, 10.01], [-4.61, 4.5, 10.72], [-2.27, 1.75, 10.72], [-1.4, 0.16, 11.48], [-0.9, 2.9, 11.48], [-3.2, 1.68, 12.49], [-3.68, 4.43, 12.49], [-4.59, 2.84, 13.26], [-2.29, 0.09, 13.26], [-1.39, 4.0, 14.02], [-0.9, 1.25, 14.02], [-3.2, 0.01, 15.02], [-3.68, 2.76, 15.02], [-4.59, 1.17, 15.79], [-2.29, 3.92, 15.79], [-1.39, 2.33, 16.55], [-0.9, 5.08, 16.55], [-3.2, 3.84, 17.55], [-3.68, 1.1, 17.55], [-4.59, 5.0, 18.31], [-2.29, 2.25, 18.31], [-1.39, 0.66, 19.08], [-0.9, 3.41, 19.08], [-3.2, 2.18, 20.07], [-3.68, 4.92, 20.07], [-4.59, 3.33, 20.84], [-2.29, 0.59, 20.84], [-1.38, 4.49, 21.63], [-0.91, 1.75, 21.64], [-3.21, 0.5, 22.63], [-3.69, 3.26, 22.65], [-4.6, 1.66, 23.36], [-2.29, 4.4, 23.37], [-1.36, 2.84, 24.19], [-0.92, 0.1, 24.14], [-3.16, 4.33, 25.25], [-3.67, 1.58, 25.15], [-4.58, 5.49, 25.89], [-2.29, 2.69, 25.93], [-1.36, 1.12, 26.62], [-0.93, 3.94, 26.72], [-7.79, 5.0, 7.43], [-8.26, 2.26, 7.43], [-9.04, 0.72, 8.22], [-7.01, 3.47, 8.22], [-5.99, 1.84, 8.88], [-5.48, 4.58, 8.89], [-7.78, 3.35, 10.01], [-8.27, 0.6, 10.01], [-0.02, 4.5, 10.72], [-6.86, 1.75, 10.72], [-5.98, 0.16, 11.48], [-5.48, 2.9, 11.48], [-7.78, 1.68, 12.49], [-8.27, 4.43, 12.49], [0.0, 2.84, 13.26], [-6.88, 0.09, 13.26], [-5.97, 4.0, 14.02], [-5.49, 1.25, 14.02], [-7.78, 0.01, 15.02], [-8.27, 2.76, 15.02], [0.0, 1.17, 15.79], [-6.88, 3.92, 15.79], [-5.97, 2.33, 16.55], [-5.49, 5.08, 16.55], [-7.78, 3.84, 17.55], [-8.27, 1.1, 17.55], [0.0, 5.0, 18.31], [-6.88, 2.25, 18.31], [-5.97, 0.66, 19.08], [-5.49, 3.41, 19.08], [-7.78, 2.18, 20.07], [-8.27, 4.92, 20.07], [0.0, 3.33, 20.84], [-6.88, 0.59, 20.84], [-5.96, 4.5, 21.63], [-5.5, 1.76, 21.63], [-7.77, 0.51, 22.64], [-8.26, 3.26, 22.63], [-9.16, 1.68, 23.37], [-6.87, 4.41, 23.36], [-5.97, 2.83, 24.18], [-5.5, 0.08, 24.17], [-7.8, 4.33, 25.15], [-8.26, 1.58, 25.26], [-0.02, 5.45, 25.86], [-6.86, 2.78, 25.94], [-5.88, 1.25, 26.72], [-5.56, 4.03, 26.69], [-3.92, 4.1, 40.57], [-6.24, 2.78, 39.18], [-6.24, 5.44, 39.18], [-3.9, 1.35, 39.18], [-3.94, 4.1, 37.45], [-5.48, 1.36, 37.09], [-7.03, 4.1, 36.5], [-4.74, 5.48, 34.91], [-4.74, 2.73, 34.91], [-7.03, 1.35, 34.9], [-7.07, 4.11, 33.24], [-4.02, 4.1, 32.78], [-5.57, 1.36, 32.22], [-3.26, 2.76, 30.54], [-3.26, 5.46, 30.59], [-5.55, 4.12, 30.68], [-5.52, 1.41, 28.97], [-7.02, 4.14, 28.54], [-8.5, 1.35, 40.57], [-1.65, 0.03, 39.18], [-1.66, 2.69, 39.18], [-8.48, 4.1, 39.18], [-8.52, 1.36, 37.45], [-0.89, 4.1, 37.09], [-2.44, 1.36, 36.5], [-0.15, 2.73, 34.91], [-0.15, 5.48, 34.91], [-2.44, 4.1, 34.9], [-2.49, 1.36, 33.25], [-8.59, 1.37, 32.76], [-0.98, 4.1, 32.23], [-7.88, 5.49, 30.55], [-7.84, 2.7, 30.53], [-0.97, 1.35, 30.68], [-0.94, 4.03, 29.0], [-2.5, 1.31, 28.54]], "relaxed_positions_A": [[-3.21, 5.0, 7.43], [-3.68, 2.26, 7.43], [-4.46, 0.72, 8.22], [-2.42, 3.47, 8.22], [-1.4, 1.84, 8.88], [-0.9, 4.58, 8.89], [-3.2, 3.35, 10.01], [-3.68, 0.6, 10.01], [-4.61, 4.5, 10.72], [-2.27, 1.75, 10.72], [-1.4, 0.16, 11.48], [-0.9, 2.9, 11.48], [-3.2, 1.68, 12.49], [-3.68, 4.43, 12.49], [-4.59, 2.84, 13.26], [-2.29, 0.09, 13.26], [-1.39, 4.0, 14.02], [-0.9, 1.25, 14.02], [-3.2, 0.01, 15.02], [-3.68, 2.76, 15.02], [-4.59, 1.17, 15.79], [-2.29, 3.92, 15.79], [-1.39, 2.33, 16.55], [-0.9, 5.08, 16.55], [-3.2, 3.84, 17.55], [-3.68, 1.1, 17.55], [-4.59, 5.0, 18.31], [-2.29, 2.25, 18.31], [-1.39, 0.66, 19.08], [-0.9, 3.41, 19.08], [-3.2, 2.18, 20.07], [-3.68, 4.92, 20.07], [-4.59, 3.33, 20.84], [-2.29, 0.59, 20.84], [-1.39, 4.49, 21.62], [-0.91, 1.75, 21.62], [-3.21, 0.5, 22.6], [-3.68, 3.26, 22.62], [-4.61, 1.66, 23.37], [-2.3, 4.42, 23.39], [-1.37, 2.85, 24.18], [-0.91, 0.1, 24.15], [-3.21, 4.32, 25.2], [-3.66, 1.58, 25.09], [-4.54, 5.52, 25.95], [-2.32, 2.7, 25.93], [-1.3, 1.19, 26.62], [-1.02, 3.99, 26.7], [-7.79, 5.0, 7.43], [-8.26, 2.26, 7.43], [-9.04, 0.72, 8.22], [-7.01, 3.47, 8.22], [-5.99, 1.84, 8.88], [-5.48, 4.58, 8.89], [-7.78, 3.35, 10.01], [-8.27, 0.6, 10.01], [-0.02, 4.5, 10.72], [-6.86, 1.75, 10.72], [-5.98, 0.16, 11.48], [-5.48, 2.9, 11.48], [-7.78, 1.68, 12.49], [-8.27, 4.43, 12.49], [0.0, 2.84, 13.26], [-6.88, 0.09, 13.26], [-5.97, 4.0, 14.02], [-5.49, 1.25, 14.02], [-7.78, 0.01, 15.02], [-8.27, 2.76, 15.02], [0.0, 1.17, 15.79], [-6.88, 3.92, 15.79], [-5.97, 2.33, 16.55], [-5.49, 5.08, 16.55], [-7.78, 3.84, 17.55], [-8.27, 1.1, 17.55], [0.0, 5.0, 18.31], [-6.88, 2.25, 18.31], [-5.97, 0.66, 19.08], [-5.49, 3.41, 19.08], [-7.78, 2.18, 20.07], [-8.27, 4.92, 20.07], [0.0, 3.33, 20.84], [-6.88, 0.59, 20.84], [-5.97, 4.5, 21.61], [-5.5, 1.75, 21.6], [-7.78, 0.52, 22.62], [-8.25, 3.26, 22.6], [-9.16, 1.68, 23.4], [-6.86, 4.42, 23.37], [-5.98, 2.83, 24.17], [-5.49, 0.08, 24.17], [-7.84, 4.32, 25.08], [-8.23, 1.58, 25.2], [0.02, 5.46, 25.91], [-6.9, 2.81, 25.95], [-5.87, 1.3, 26.7], [-5.59, 4.07, 26.67], [-3.91, 4.07, 40.54], [-6.23, 2.75, 39.14], [-6.23, 5.41, 39.14], [-3.89, 1.33, 39.14], [-3.93, 4.08, 37.41], [-5.47, 1.33, 37.06], [-7.02, 4.08, 36.47], [-4.73, 5.46, 34.88], [-4.73, 2.71, 34.87], [-7.02, 1.33, 34.87], [-7.07, 4.09, 33.22], [-4.02, 4.08, 32.74], [-5.57, 1.34, 32.2], [-3.26, 2.74, 30.53], [-3.26, 5.42, 30.56], [-5.59, 4.1, 30.7], [-5.54, 1.43, 28.93], [-7.08, 4.13, 28.52], [-8.5, 1.33, 40.54], [-1.65, 0.0, 39.14], [-1.65, 2.66, 39.14], [-8.48, 4.07, 39.14], [-8.52, 1.33, 37.41], [-0.89, 4.08, 37.06], [-2.43, 1.33, 36.47], [-0.14, 2.71, 34.88], [-0.15, 5.45, 34.87], [-2.44, 4.08, 34.87], [-2.48, 1.33, 33.22], [-8.61, 1.34, 32.73], [-0.99, 4.08, 32.21], [-7.86, 5.49, 30.54], [-7.85, 2.69, 30.53], [-1.01, 1.32, 30.68], [-0.93, 3.98, 28.95], [-2.58, 1.29, 28.51]], "largest_force_eV_per_A": 0.011}, "notes_on_the_results": {"warnings": ["Alone, the slab of YIr₂ has rearranged, moving an atom of Ir by 2.6 Å. Its bare levels are that slab's, and the work is measured against it.", "The joined cell is the search's own, and wasn't started again from the lower bare film, so it may not be the lowest. A lower one would have a higher work, and could have another line-up and dipole.", "The comparison with measurements had each search's own bare slabs and joined cell, so it doesn't test a work that is found this way."]}, "run_times": ["structure search with the learned potential PET-MAD and D3 (132 atoms): 189 s on 16 vCPUs (AMD EPYC).", "r²SCAN+rVV10 potentials and edges of a bulk crystal in our DFT code (6 atoms): 3 s on 16 vCPUs (AMD EPYC).", "HSE06 band edges of a bulk crystal in our DFT code (6 atoms): 5 s on 16 vCPUs (Intel Xeon).", "r²SCAN+rVV10 relaxation of a slab in our DFT code, 7 runs (36 to 132 atoms): 36 to 597 s each on 16 vCPUs (AMD EPYC, Intel Xeon).", "r²SCAN+rVV10 single point of a slab in our DFT code, 7 runs (36 to 132 atoms): 33 to 336 s each on 16 vCPUs (AMD EPYC, Intel Xeon).", "r²SCAN+rVV10 relaxation of the film that starts from the table's slab in our DFT code (36 atoms): 131 s on 16 vCPUs (Intel Xeon).", "r²SCAN+rVV10 single point of the film that starts from the table's slab in our DFT code (36 atoms): 56 s on 16 vCPUs (Intel Xeon).", "HSE06 band edges of MgF₂, at listed points and over the zone, in our DFT code (6 atoms): 9 s on 16 vCPUs (AMD EPYC)."]}